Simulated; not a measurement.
{"reaction": "WH2(O)Cl2 + H2 → WH3(O)Cl + HCl", "what": "Hydrogenolysis in the gas: one H of H2 takes the place of Cl on W, and that leaves with the other.", "about": "One reaction of two uncharged molecules in the gas. The first is a precursor for atomic layer or chemical vapour deposition, a fragment of one or the product of its earlier exchanges, and the other a co-reactant, etchant, by-product or radical that it may meet. Such reactions run where doses overlap, and are only analogues of those on a surface. The reaction was listed by rule, so the same pair may react faster in another way, and its molecules may never have been made. Each is taken as a monomer, though some, such as BH3 and many of Al's, dimerise. Formulas show which atoms are joined, and no multiple bonds.", "method": {"program": "PySCF 2.15.1, in Gaussian basis sets with density fitting. Elements beyond Kr have scalar-relativistic core potentials, and lighter ones no relativity.", "search": "The learned potential OrbMol-v2 searched each molecule's shapes, conformers and spins. It sought the path from random guesses with the bonds half made, and by drawing the free molecules together, and followed each saddle down on both sides. Isomers of one complex are taken to interconvert freely.", "structures": "The lowest few forms of each molecule and the lowest path's saddles were relaxed in ωB97X-D3(BJ), in def2-TZVP with def2-SVP on C and H. So were that path's intermediates, and the reactants' complex and the deepest one where the potential binds them by over 34 kJ/mol, in one whole spin. That functional also gave the harmonic vibrations (by finite differences), the dipoles, the Mayer bond orders and the Hirshfeld charges, whose free atoms are spherical, spin-restricted Hartree–Fock ones. A structure that is marked as repeated is ωB97X-V's instead, as are its vibrations.", "energies": "Single points on those structures in def2-TZVPD, with no counterpoise correction. ωB97M-V is the main method, and each molecule has the spin that is lowest in it. Open shells are unrestricted, and so is a singlet saddle, pair's complex or molecule with a partly filled d shell, where ωB97X-D3(BJ) finds that lower. Those states were tested for stability only in that functional, from which the others start. The d⁰ molecules of Cr, Ru and Os were tested too, unless a doubt says otherwise, but are taken as open shells only where all four functionals prefer that by 8 kJ/mol or more, since exact exchange favours it. Other singlet molecules are restricted and untested. r²SCAN has no exact exchange, and usually puts barriers too low. Spin–orbit coupling is left out, but for the levels of free O, OH and halogen atoms, which are from separate first-order PBE0 runs in our DFT code.", "CCSD(T)": "On restricted Hartree–Fock orbitals with a frozen core, in def2-TZVPP, plus MP2's change on going to def2-QZVPP. It isn't extrapolated to a complete basis. Transition metals' outer s and p shells, and the d shells of Ga to Br and In to I, are correlated in these valence bases with no counterpoise correction, which overbinds their saddles and complexes (by up to 26 kJ/mol, or 39%, in a few tests in MP2).", "thermal_terms": "Ideal gases at 1 bar, of rigid rotors with unscaled harmonic vibrations, each in one conformer. The entropy of modes under about 100 cm⁻¹ is damped by Grimme's formula. All the methods share these terms.", "rates": "Transition-state theory from the free reactants over each saddle, with Eckart's tunnelling. That is in series with their meeting, as hard spheres 5 Å across, and with the products' parting, by detailed balance with such a meeting (or for a single product, with its falling apart at kT/h). They're forward rates, in the limit of high pressure, with any complex in a steady state. An error of 10 kJ/mol changes one eightfold at 300 °C. The shared entropies' error can be tenfold too, and isn't in the spread."}, "known_errors": ["Against measurements on small molecules, ωB97M-V missed three of our five marks. Its reaction enthalpies are off by 7 kJ/mol on average (8%) in 27 cases with no transition metal, which passed, and by 20 (24%) in 14 with one, which missed. Its 16 rates of abstraction are off threefold on average, which passed. Its 12 other rates are off twentyfold, and their changes between like cases by 106%, which missed. The worst are its only two of transition metals: Ti(NMe2)4 with NH3 is ten million times too slow, for no known reason, and Fe(CO)4 with H2, which changes spin, 20,000 times too fast. Its 20 activation energies are off by 7 kJ/mol (42%), which missed. In that order CCSD(T), which lacks that Ti case, is off by 6%, 16%, elevenfold, eightfold and 21%. Four more cases have no calculated rate. Nearly all the rates are of silanes and germanes, and none is of Mo, W, Ru, Rh or Ir, nor of an exchange between centres, a silylation, an addition to an oxo or a transfer of O.", "In 47 random cases with a rate, most of them small, a separate search from other random starts gave one over ten times higher in 1 (2%), by 300,000 times, and over ten times lower in 2.", "DFT refines only the potential's lowest saddle for a stage, unless that fails. "], "molecules": {"WH2(O)Cl2": {"spin": "singlet", "reacting_bonds": ["W–Cl 2.27 Å, order 1.09"], "charges_e": ["W +0.60"], "dipole_D": 0.75, "symmetry_number": 1}, "H2": {"spin": "singlet", "reacting_bonds": ["H–H 0.76 Å, order 1.00"], "dipole_D": 0.0, "symmetry_number": 2}, "WH3(O)Cl": {"spin": "singlet", "reacting_bonds": ["W–H 1.69 Å, order 0.95"], "charges_e": ["W +0.56"], "dipole_D": 1.35, "symmetry_number": 1}, "HCl": {"spin": "singlet", "reacting_bonds": ["H–Cl 1.28 Å, order 0.99"], "dipole_D": 1.26, "symmetry_number": 1}}, "reaction_enthalpy_at_298_K_kJ_mol": {"ωB97M-V": 85.2, "PW6B95-D3(BJ)": 95.4, "PBE0-D3(BJ)": 90.6, "r²SCAN-D4": 103.4, "CCSD(T)": 87.2, "range": "18.2 kJ/mol, 20% of their mean size", "signs": "agree"}, "of_which_zero_point_kJ_mol": 6.9, "reaction_entropy_at_298_K_J_mol_K": 26.2, "ωB97M-V_reaction_free_energy_at_1_bar_kJ_mol": {"100 °C": 75.4, "200 °C": 73.0, "300 °C": 70.8, "400 °C": 68.7}, "paths": [{"whole_spin": "singlet", "tries": 192, "path": "The lowest found. A lower one may exist.", "stages": [{"repeated": "So it was repeated in ωB97X-V, which gave any structure and vibrations here. ", "saddle_between": "the reactants' complex and the products' complex, by descents in DFT", "imaginary_mode_cm-1": "602i", "enthalpy_over_the_free_reactants_at_298_K_kJ_mol": {"ωB97M-V": 109.3, "PW6B95-D3(BJ)": 111.0, "PBE0-D3(BJ)": 95.5, "r²SCAN-D4": 101.3, "CCSD(T)": 108.3, "range": "15.5 kJ/mol, 15% of their mean size", "signs": "agree"}, "of_which_zero_point_kJ_mol": 8.8, "entropy_at_298_K_J_mol_K": -116.3, "parting": ["W–Cl 2.63 Å, order 0.50", "H–H 1.12 Å, order 0.27"], "forming": ["W–H 1.79 Å, order 0.62", "H–Cl 1.50 Å, order 0.51"], "other_bonds_between_the_two": ["W–H 2.03 Å, order 0.20"], "charge_on_the_first_reactants_atoms_e": -0.07, "structure_Å": "W 0.00 0.00 0.00; Cl -0.76 2.17 -0.36; Cl 0.78 0.21 -2.50; H -0.94 -1.23 0.66; H -0.97 0.27 1.34; O 1.42 -0.19 0.84; H 0.32 -0.99 -1.74; H -0.14 -1.55 -0.88"}]}], "rates": {"°C": [100, 200, 300, 400], "log10_rate_constant_cm3_per_molecule_and_s": {"ωB97M-V": [-27.7, -24.4, -22.2, -20.7], "PW6B95-D3(BJ)": [-27.9, -24.6, -22.4, -20.8], "PBE0-D3(BJ)": [-25.8, -22.9, -20.9, -19.6], "r²SCAN-D4": [-26.6, -23.5, -21.5, -20.1], "CCSD(T)": [-27.6, -24.3, -22.1, -20.6], "range": [2.1, 1.7, 1.5, 1.2]}, "ωB97M-V_log10_chance_per_collision": [-18.9, -15.6, -13.5, -12.0], "ωB97M-V_limited_at_300_°C_by": "a saddle", "ωB97M-V_tunnelling_factor_at_the_highest_saddle": [1.3, 1.2, 1.1, 1.1]}, "run_times": ["search over shapes, conformers and spins, with the learned potential OrbMol-v2, 4 runs (2 to 6 atoms): 10 to 24 s each on 4 vCPUs (AMD EPYC, Intel Xeon).", "ωB97X-D3(BJ) relaxations and vibrations, and single points in four functionals, in PySCF, 3 runs (6 atoms): 85 to 318 s each on 8 vCPUs (AMD EPYC, Intel Xeon).", "search for forms with the ligands in other places, with the learned potential OrbMol-v2, 2 runs (6 atoms): 27 to 34 s each on 4 vCPUs (Intel Xeon).", "ωB97X-D3(BJ) relaxations and vibrations, and single points in four functionals, in PySCF, 3 runs (2 to 6 atoms): 8 to 121 s each on 4 vCPUs (AMD EPYC).", "search for a reaction's path, with the learned potential OrbMol-v2, 2 runs (8 atoms): 80 to 387 s each on 16 vCPUs (AMD EPYC, Intel Xeon).", "ωB97X-D3(BJ) saddle search and vibrations, and single points in four functionals, in PySCF (8 atoms): 594 s on 8 vCPUs (AMD EPYC).", "ωB97X-V saddle search and vibrations, and single points in four functionals, in PySCF (8 atoms): 943 s on 16 vCPUs (AMD EPYC).", "CCSD(T) in a triple-zeta basis, and MP2 in that and a quadruple-zeta one, in PySCF, 3 runs (6 to 8 atoms): 113 to 533 s each on 8 vCPUs (AMD EPYC, Intel Xeon).", "CCSD(T) in a triple-zeta basis, and MP2 in that and a quadruple-zeta one, in PySCF, 2 runs (2 atoms): 4 s each on 4 vCPUs (AMD EPYC)."]}